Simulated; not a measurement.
{"formula": "RaB4S7", "space_group": "Pmn2_1", "property": "Bader charges", "method": {"name": "r²SCAN, with Bader's analysis of the density", "program": "our DFT code", "known_error": "In our tests on over 100 crystals, our DFT code's and VASP's mean charges of an element differed by 0.01 e in the median, and by about 0.3 e at most, in perchlorates, where our DFT code's match a calculation with all the electrons."}, "notes": ["Sites are numbered by element in the order of the structure's list, and are given only where an element's atoms differ by 0.05 e or more.", "A Bader charge is not an oxidation state: in a salt it's usually smaller, and in an alloy it also counts how the atoms share the space.", "Our own script averages the atoms' charges, and gives any maximum of the density on a bond between two like atoms of a non-metal or metalloid to those atoms.", "The values leave out spin–orbit coupling.", "The remaining notes are on the crystal's structure and ground state.", "Nearly all the compounds of Ra from which the hull is built are copies of like elements' compounds, so a missing competing phase is likelier than usual.", "The gap in r²SCAN is typically 20 to 30% too narrow, by our tests."], "structure": {"cell": {"a": 13.525, "b": 5.623, "c": 5.416}, "sites": [["Ra", "2a", 0, 0.2038, 0], ["B", "4b", 0.1248, 0.6714, 0.4098], ["B", "4b", 0.2482, 0.176, 0.4343], ["S", "2a", 0, 0.8018, 0.5272], ["S", "4b", 0.1297, 0.7145, 0.0575], ["S", "4b", 0.1305, 0.3438, 0.506], ["S", "4b", 0.2353, 0.8481, 0.5584]], "relaxed_in": "r²SCAN", "starting_structure": "a guess, made by putting other elements into another crystal's structure, with its cell estimated from like compounds, by learned potentials and a fit to DFT's volumes"}, "values": {"mean_charges_e": {"Ra": 1.58, "B": 1.6, "S": -1.14}, "charges_of_unlike_sites_e": {"S1": -1.1, "S2": -1.18, "S3": -1.2, "S4": -1.06}, "mean_basin_volumes_Å3": {"Ra": 27.8, "B": 3.9, "S": 23.2}}, "ground_state": {"method": "r²SCAN", "program": "our DFT code", "energy_above_hull_meV_per_atom": 23, "magnetic_order": "none"}, "run_times": {"this_property": ["Our DFT code, r²SCAN single point with Bader charges (24 atoms, 100 k-points): 32 s on 16 vCPUs (Intel Xeon)."]}}